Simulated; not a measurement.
{"title": "Ordered monolayers of R–COOH (R = 1H,1H,2H,2H-perfluorohexyl) on bare NiAl(110)", "method": "Plane-wave PAW DFT in VASP 6.6.1, at 0 K with no vibrations. rev-vdW-DF2 relaxed the structures, and r²SCAN+rVV10, optB88-vdW and BEEF-vdW are single points on those. The three vdW-DFs use VASP's recommended PAW datasets at 500 eV, and r²SCAN+rVV10 harder ones at 600 eV. The single points have real-space projectors, a dipole correction and on a metal a finer mesh of k-points than the relaxations. Smearing is Gaussian, of 0.15 eV on a metal and otherwise 0.03, and energies are extrapolated to none. At each density, rigid molecules with extended chains were packed from random starts, the learned potential PET-MAD-S with D3 relaxed and varied the best of those, and DFT relaxed the lowest few. The free molecule is the lowest of up to four conformers, with its chain extended.", "known_errors": "This kind of calculation missed our marks against measured monolayers, each of which was compared at its measured density, or else at the one with the lowest energy per molecule. For 33 layers the change of work function was off by 0.5 to 0.6 eV (69 to 87%, by the functional), mostly too negative, which is about as poor as guessing one value. Only 8 of those were measured from a clean face, and there rev-vdW-DF2 was off by 0.4 eV (56%). The tilts of 22 were off by 23° (109%), mostly too large. The thicknesses of 13 were off by 18%, and the densities of 18 by 19%, both mostly too small. The energies are unchecked. A second, harder search of 55 random layers found a packing over 0.1 eV lower for 3 of them, by up to 0.3 eV (16%). It moved their changes of work function, which depend strongly on the packing, by about 0.14 eV (12%) on average, and by up to 1.6 eV. Finer k-points moved 16 layers' energies by at most 0.02 eV (0.3% on average). The layer is a perfect crystal with at most three molecules in its cell, on a flat face. So small a cell can space the heads unevenly, which overstates a layer's crowding. A real layer has disordered chains, domains and pinholes, and may rebuild the face, as thiolates do on Cu, Ag and Au by binding adatoms. The search started from the stated form of the head, with acidic protons free to move, so another form may be lower. No barrier to forming the layer, or to its falling apart, was calculated. The energies leave out the entropy that a gas loses on binding, and any solvent, so they don't by themselves say which density forms. ", "face": {"name": "bare NiAl(110)", "made": "The slab was cut from the bulk crystal, with 4 atomic layers. The lowest 2 are held at the bulk's places. It keeps the lattice constants of r²SCAN+rVV10, and was relaxed again in each layer's own cell."}, "molecule": {"formula": "C₇H₅F₉O₂", "smiles": "OC(=O)CCC(F)(F)C(F)(F)C(F)(F)C(F)(F)F", "R": "1H,1H,2H,2H-perfluorohexyl"}, "equation": "R–COOH → RCOO* + ½ H₂", "notation": "* marks what is on the face, and a negative energy is downhill from the clean face and the gas. A tilt is from the face's normal, and the thickness runs from the clean face's highest atom to each molecule's highest, both other than H, and is averaged over the cell's molecules. The change of work function is that of the vacuum level over the face, against that under the slab.", "layers": [{"molecules_per_nm²": 3.46, "area_per_molecule_Å²": 28.9, "molecules_in_the_cell": 2, "k_points": "4×8", "energy_of_the_equation_per_molecule_eV": {"rev-vdW-DF2": -1.81, "r²SCAN+rVV10": -1.91, "optB88-vdW": -2.22, "BEEF-vdW": -1.73}, "energy_per_area_in_rev-vdW-DF2_eV_per_nm²": -6.3, "change_of_work_function_eV": {"rev-vdW-DF2": -0.18, "r²SCAN+rVV10": -0.31, "optB88-vdW": -0.15, "BEEF-vdW": -0.08}, "work_function_of_the_clean_slab_eV": {"rev-vdW-DF2": 4.91, "r²SCAN+rVV10": 4.88, "optB88-vdW": 4.89, "BEEF-vdW": 4.91}, "tilt_of_each_tail_degrees": [37, 43], "thickness_Å": 9.9, "gauche_bonds_within_the_cell's_tails": 0, "each_molecule's_bonds_to_the_face_Å": ["O–Al 1.89, O–Al 1.93", "O–Al 1.89, O–Al 1.91"], "packings_relaxed_with_the_potential": 80, "DFT's_other_packings_above_it_eV_per_molecule": [0.09, 0.14]}, {"molecules_per_nm²": 2.89, "area_per_molecule_Å²": 34.6, "molecules_in_the_cell": 1, "k_points": "6×8", "energy_of_the_equation_per_molecule_eV": {"rev-vdW-DF2": -1.92, "r²SCAN+rVV10": -2.02, "optB88-vdW": -2.32, "BEEF-vdW": -1.87}, "energy_per_area_in_rev-vdW-DF2_eV_per_nm²": -5.5, "change_of_work_function_eV": {"rev-vdW-DF2": 0.09, "r²SCAN+rVV10": -0.02, "optB88-vdW": 0.12, "BEEF-vdW": 0.17}, "work_function_of_the_clean_slab_eV": {"rev-vdW-DF2": 4.91, "r²SCAN+rVV10": 4.88, "optB88-vdW": 4.89, "BEEF-vdW": 4.91}, "tilt_of_each_tail_degrees": [53], "thickness_Å": 8.9, "gauche_bonds_within_the_cell's_tails": 0, "each_molecule's_bonds_to_the_face_Å": ["O–Al 1.90, O–Al 1.91"], "packings_relaxed_with_the_potential": 69, "DFT's_other_packings_above_it_eV_per_molecule": [0.05, 0.13]}, {"molecules_per_nm²": 2.47, "area_per_molecule_Å²": 40.4, "molecules_in_the_cell": 2, "k_points": "5×5", "energy_of_the_equation_per_molecule_eV": {"rev-vdW-DF2": -1.86, "r²SCAN+rVV10": -1.95, "optB88-vdW": -2.22, "BEEF-vdW": -1.79}, "energy_per_area_in_rev-vdW-DF2_eV_per_nm²": -4.6, "change_of_work_function_eV": {"rev-vdW-DF2": -0.93, "r²SCAN+rVV10": -1.05, "optB88-vdW": -0.93, "BEEF-vdW": -0.86}, "work_function_of_the_clean_slab_eV": {"rev-vdW-DF2": 4.89, "r²SCAN+rVV10": 4.85, "optB88-vdW": 4.88, "BEEF-vdW": 4.89}, "tilt_of_each_tail_degrees": [57, 66], "thickness_Å": 8.5, "gauche_bonds_within_the_cell's_tails": 0, "each_molecule's_bonds_to_the_face_Å": ["O–Al 1.90, O–Al 1.91", "O–Al 1.89, O–Al 1.90"], "packings_relaxed_with_the_potential": 80, "DFT's_other_packings_above_it_eV_per_molecule": [0.02, 0.17]}], "between_the_densities": {"molecules_per_nm²_with_the_lowest_energy_per_molecule": {"rev-vdW-DF2": 2.89, "r²SCAN+rVV10": 2.89, "optB88-vdW": 2.89, "BEEF-vdW": 2.89}, "one_density_is_within_0.05_eV_of_the_lowest_in_every_method": true, "energy_of_each_added_molecule_eV": {"from 2.47 to 2.89 per nm²": {"rev-vdW-DF2": -2.3, "r²SCAN+rVV10": -2.4, "optB88-vdW": -2.9, "BEEF-vdW": -2.3}, "from 2.89 to 3.46 per nm²": {"rev-vdW-DF2": -1.2, "r²SCAN+rVV10": -1.4, "optB88-vdW": -1.7, "BEEF-vdW": -1.0}}, "note": "An added molecule's energy is a small difference between two layers, which magnifies their errors several times."}, "structure_of_one_layer": {"molecules_per_nm²": 3.46, "cell_Å": [[-8.572, 8.082, 0.0], [-2.857, -4.041, 0.0], [0.0, 0.0, 36.0]], "atoms_Å": ["Ni -2.86 2.02 1.00 held", "Al -4.29 4.04 1.00 held", "Ni -5.71 4.04 3.02 held", "Al -7.14 2.02 3.02 held", "Ni -8.56 2.02 5.15", "Al -7.14 4.04 5.04", "Ni -8.58 4.06 6.90", "Al -7.17 6.04 7.35", "Ni -8.57 6.06 1.00 held", "Al -1.43 0.00 1.00 held", "Ni -2.86 0.00 3.02 held", "Al -4.29 -2.02 3.02 held", "Ni -2.87 2.02 5.15", "Al -4.29 -0.00 5.04", "Ni -5.73 0.03 6.91", "Al -4.29 2.01 7.43", "Ni -2.86 -2.02 1.00 held", "Al -4.29 0.00 1.00 held", "Ni -5.71 0.00 3.02 held", "Al -4.29 2.02 3.02 held", "Ni -5.71 2.02 5.03", "Al -4.29 4.04 5.02", "Ni -5.69 4.00 6.91", "Al -7.14 2.02 7.41", "Ni -8.57 2.02 1.00 held", "Al -10.00 4.04 1.00 held", "Ni 0.00 0.00 3.02 held", "Al -1.43 -2.02 3.02 held", "Ni -2.87 -2.03 5.03", "Al -1.43 -0.00 5.03", "Ni -2.86 -0.02 6.91", "Al -4.26 -2.02 7.35", "Ni -5.71 2.02 1.00 held", "Al -7.14 4.04 1.00 held", "Ni -8.57 4.04 3.02 held", "Al -7.14 6.06 3.02 held", "Ni -8.56 6.07 5.03", "Al -10.00 4.05 5.03", "Ni 0.00 -0.00 6.93", "Al -1.43 -2.02 7.18", "O -3.92 2.06 9.33", "C -2.76 2.15 9.86", "O -1.66 2.05 9.22", "C -2.62 2.50 11.32", "C -3.90 2.40 12.15", "C -3.82 3.37 13.31", "F -3.76 4.66 12.82", "F -2.67 3.17 14.04", "C -5.03 3.29 14.29", "F -5.04 2.03 14.84", "F -6.18 3.45 13.54", "C -5.07 4.33 15.45", "F -5.14 5.58 14.92", "F -3.93 4.21 16.19", "C -6.27 4.20 16.45", "F -6.18 5.20 17.36", "F -6.24 3.02 17.10", "F -7.45 4.32 15.80", "H -1.80 1.90 11.74", "H -2.25 3.54 11.30", "H -4.04 1.38 12.55", "H -4.78 2.65 11.54", "O -7.51 2.11 9.28", "C -8.66 2.17 9.85", "O -9.77 2.09 9.22", "C -8.70 2.34 11.34", "C -9.58 3.53 11.80", "C -10.77 3.15 12.67", "F -10.56 1.94 13.32", "F -11.92 3.01 11.92", "C -11.03 4.21 13.79", "F -11.15 5.44 13.18", "F -9.92 4.22 14.59", "C -12.27 4.01 14.71", "F -12.27 2.73 15.19", "F -13.40 4.22 13.97", "C -12.33 4.95 15.97", "F -13.55 4.80 16.54", "F -12.16 6.24 15.63", "F -11.39 4.60 16.87", "H -9.09 1.40 11.76", "H -7.68 2.46 11.71", "H -9.98 4.10 10.94", "H -8.94 4.22 12.37"]}, "run_times": ["rev-vdW-DF2 relaxation of a molecule in VASP, with the learned potential PET-MAD-S choosing the steps, 2 runs (23 atoms): 776 to 960 s each on 32 vCPUs (AMD EPYC).", "single points of a molecule in VASP, in rev-vdW-DF2, optB88-vdW, BEEF-vdW (23 atoms): 309 s on 32 vCPUs (AMD EPYC).", "single points of a molecule in VASP, in r²SCAN+rVV10 (23 atoms): 320 s on 32 vCPUs (AMD EPYC).", "rev-vdW-DF2 relaxation of a molecule in VASP, with the learned potential PET-MAD-S choosing the steps (2 atoms): 160 s on 8 vCPUs (AMD EPYC).", "single points of a molecule in VASP, in rev-vdW-DF2, optB88-vdW, BEEF-vdW (2 atoms): 206 s on 8 vCPUs (AMD EPYC).", "single points of a molecule in VASP, in r²SCAN+rVV10 (2 atoms): 183 s on 8 vCPUs (AMD EPYC).", "search over packings with the learned potential PET-MAD-S and D3, 2 runs (84 to 100 atoms): 273 to 543 s each on 32 vCPUs (Intel Xeon).", "rev-vdW-DF2 relaxation in VASP, with the learned potential PET-MAD-S choosing the steps, 9 runs (56 to 100 atoms): 941 to 11,104 s each on 32 vCPUs (AMD EPYC, Intel Xeon).", "rev-vdW-DF2 relaxation in VASP, with the learned potential PET-MAD-S choosing the steps, 8 runs (24 to 46 atoms): 660 to 4,932 s each on 16 vCPUs (AMD EPYC, Intel Xeon).", "single points in VASP, in rev-vdW-DF2, optB88-vdW, BEEF-vdW, 6 runs (56 to 100 atoms): 2,706 to 7,623 s each on 32 vCPUs (AMD EPYC, Intel Xeon).", "single points in VASP, in rev-vdW-DF2, optB88-vdW, BEEF-vdW, 4 runs (24 to 46 atoms): 1,406 to 3,293 s each on 16 vCPUs (AMD EPYC, Intel Xeon).", "single points in VASP, in r²SCAN+rVV10, 6 runs (24 to 100 atoms): 2,784 to 19,688 s each on 32 vCPUs (AMD EPYC, Intel Xeon).", "single points in VASP, in rev-vdW-DF2, with spin, 2 runs (84 to 100 atoms): 1,900 to 3,202 s each on 32 vCPUs (AMD EPYC, Intel Xeon).", "search over packings with the learned potential PET-MAD-S and D3 (46 atoms): 270 s on 16 vCPUs (AMD EPYC).", "single points in VASP, in rev-vdW-DF2, with spin (46 atoms): 769 s on 16 vCPUs (Intel Xeon)."]}